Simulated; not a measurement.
{"series": "Selective deposition: each precursor on a layer of Si(nBu)(OH)₃ [butyltrihydroxysilane] on amorphous Si₃N₄ with 4.3 NH₂ and 4.3 NH per nm²", "what_changes": "the precursor", "about": "These values are gathered from the members' own records, and the series may have further members that aren't given here. A pair of members is compared in the methods that have both. The methods disagree on it if two put it in opposite orders, each by more than any stated margin, and it's otherwise too close to tell if one is within that margin. Signs are counted likewise. A percentage is null where the mean size is within the margin. Agreement between methods doesn't show that they're right.", "quantities": [{"quantity": "the whole precursor's adsorption energy on the full layer, in eV", "methods_and_checks": ["Plane-wave PAW DFT on slabs in the DFT code. Learned potentials proposed the structures, r²SCAN+rVV10 converged them, and any other method is a single point on those. Energies have no zero-point terms. Each member has the fastest of its searched reactions, by transition-state theory at 250 °C and 10 Pa, so the sort can change along the series. A product can fall back until its by-product leaves, or until a further step uses it up, which is assumed to take a second. An H atom that splits off an arriving molecule on a metal is assumed not to return. The layer is one packing in a small periodic cell, on an ideal slab, and a missing molecule repeats in every cell. A real layer has a range of gaps, and boundaries and dirt, and can spread aside to make room. A co-reactant can also change it, as by hydrolysing a silane's remaining ligands. So these numbers don't say whether a real film grows. No barrier in a layer has been checked against a measurement. Forty cases on layers were searched again, from another seed and with twice the effort. In r²SCAN+rVV10, 76 bound states moved by 0.06 eV on average (5% of the binding), and three were lower by 0.2 to 0.9 eV. 126 reactions' tops moved by 0.15 eV (13% of their mean distance from the gas's level): 12 were lower by 0.2 to 1.3 eV, and 14 higher by 0.2 to 1.0. So the fastest rate at 250 °C moved over a hundredfold on 17 of 75 faces. Both searches share their potentials and their rules for sites, and can miss the same path. These are calculated steps on ideal slabs, and no forecast of whether or where a film grows, even where the methods agree. A rule that we built on such steps called 22 of 50 published cases of selective deposition rightly (44%), where always saying “no selectivity” gets 25."], "members": [{"member": "Hf(NMe₂)₄ [tetrakis(dimethylamido)hafnium]", "r²SCAN+rVV10": -0.8, "rev-vdW-DF2": -0.67, "optB88-vdW": -1.08, "HSE06-D3(BJ)": -0.78, "ωB97M-V": -0.93}, {"member": "HfCl₄ [hafnium tetrachloride]", "note": "It binds more strongly beyond a barrier to its entry.", "r²SCAN+rVV10": -1.06, "rev-vdW-DF2": -0.72, "optB88-vdW": -1.03, "HSE06-D3(BJ)": -1.04, "ωB97M-V": -1.37}, {"member": "HfCp(NMe₂)₃ [(cyclopentadienyl)tris(dimethylamido)hafnium]", "r²SCAN+rVV10": -0.73, "rev-vdW-DF2": -0.62, "optB88-vdW": -1.04, "HSE06-D3(BJ)": -0.7, "ωB97M-V": -0.9}, {"member": "Mo(CO)₆ [hexacarbonylmolybdenum]", "r²SCAN+rVV10": -0.49, "rev-vdW-DF2": -0.42, "optB88-vdW": -0.69, "HSE06-D3(BJ)": -0.53, "ωB97M-V": -0.56}, {"member": "MoO₂Cl₂ [dichlorodioxomolybdenum]", "r²SCAN+rVV10": -0.59, "rev-vdW-DF2": -0.32, "optB88-vdW": -0.59, "HSE06-D3(BJ)": -0.58, "ωB97M-V": -0.69}, {"member": "Ru(EtCp)₂ [bis(ethylcyclopentadienyl)ruthenium]", "r²SCAN+rVV10": -0.96, "rev-vdW-DF2": -0.86, "optB88-vdW": -1.24, "HSE06-D3(BJ)": -0.92, "ωB97M-V": -1.13}, {"member": "Ru(tmm)(CO)₃ [tricarbonyl(trimethylenemethane)ruthenium]", "r²SCAN+rVV10": -0.55, "rev-vdW-DF2": -0.47, "optB88-vdW": -0.72, "HSE06-D3(BJ)": -0.53, "ωB97M-V": -0.62}, {"member": "RuO₄ [ruthenium tetroxide]", "r²SCAN+rVV10": -0.44, "rev-vdW-DF2": -0.32, "optB88-vdW": -0.53, "HSE06-D3(BJ)": -0.41}]}, {"quantity": "the energy of the fastest reaction's top on the full layer, from the reactants, in eV", "methods_and_checks": ["Plane-wave PAW DFT on slabs in the DFT code. Learned potentials proposed the structures, r²SCAN+rVV10 converged them, and any other method is a single point on those. Energies have no zero-point terms. Each member has the fastest of its searched reactions, by transition-state theory at 250 °C and 10 Pa, so the sort can change along the series. A product can fall back until its by-product leaves, or until a further step uses it up, which is assumed to take a second. An H atom that splits off an arriving molecule on a metal is assumed not to return. The layer is one packing in a small periodic cell, on an ideal slab, and a missing molecule repeats in every cell. A real layer has a range of gaps, and boundaries and dirt, and can spread aside to make room. A co-reactant can also change it, as by hydrolysing a silane's remaining ligands. So these numbers don't say whether a real film grows. No barrier in a layer has been checked against a measurement. Forty cases on layers were searched again, from another seed and with twice the effort. In r²SCAN+rVV10, 76 bound states moved by 0.06 eV on average (5% of the binding), and three were lower by 0.2 to 0.9 eV. 126 reactions' tops moved by 0.15 eV (13% of their mean distance from the gas's level): 12 were lower by 0.2 to 1.3 eV, and 14 higher by 0.2 to 1.0. So the fastest rate at 250 °C moved over a hundredfold on 17 of 75 faces. Both searches share their potentials and their rules for sites, and can miss the same path. These are calculated steps on ideal slabs, and no forecast of whether or where a film grows, even where the methods agree. A rule that we built on such steps called 22 of 50 published cases of selective deposition rightly (44%), where always saying “no selectivity” gets 25."], "members": [{"member": "Hf(NMe₂)₄ [tetrakis(dimethylamido)hafnium]", "note": "[C₄H₁₀O₃Si]H* + Hf(NMe₂)₄ → [C₄H₁₀O₃Si]Hf(NMe₂)₃* + HNMe₂, where the inhibitor's group is in square brackets.", "r²SCAN+rVV10": -0.3, "rev-vdW-DF2": 0.04, "optB88-vdW": -0.43, "HSE06-D3(BJ)": -0.07, "ωB97M-V": -0.4}, {"member": "HfCl₄ [hafnium tetrachloride]", "note": "[C₄H₁₀O₃Si]H* + HfCl₄ → [C₄H₁₀O₃Si]HfCl₃* + HCl, where the inhibitor's group is in square brackets. Its top is a constrained structure, and no saddle.", "r²SCAN+rVV10": -0.5, "rev-vdW-DF2": -0.44, "optB88-vdW": -0.69, "HSE06-D3(BJ)": -0.6, "ωB97M-V": -0.6}, {"member": "HfCp(NMe₂)₃ [(cyclopentadienyl)tris(dimethylamido)hafnium]", "note": "[C₄H₁₀O₃Si]H* + HfCp(NMe₂)₃ → [C₄H₁₀O₃Si]Hf(C₅H₅)(NMe₂)₂* + HNMe₂, where the inhibitor's group is in square brackets.", "r²SCAN+rVV10": -0.13, "rev-vdW-DF2": 0.23, "optB88-vdW": -0.29, "HSE06-D3(BJ)": 0.09, "ωB97M-V": -0.4}, {"member": "Mo(CO)₆ [hexacarbonylmolybdenum]", "note": "[C₄H₁₁O₃Si]* + Mo(CO)₆ → [C₄H₁₁O₃Si]Mo(CO)₅* + CO, where the inhibitor's group is in square brackets. Its top is a constrained structure, and no saddle.", "r²SCAN+rVV10": 1.19, "rev-vdW-DF2": 1.43, "optB88-vdW": 1.04, "HSE06-D3(BJ)": 1.27, "ωB97M-V": 1.03}, {"member": "MoO₂Cl₂ [dichlorodioxomolybdenum]", "note": "[C₄H₁₀O₃Si]H* + MoO₂Cl₂ → [C₄H₁₀O₃Si]MoO₂Cl* + HCl, where the inhibitor's group is in square brackets.", "r²SCAN+rVV10": 0.05, "rev-vdW-DF2": 0.27, "optB88-vdW": 0.01, "HSE06-D3(BJ)": 0.09, "ωB97M-V": 0.05}, {"member": "Ru(EtCp)₂ [bis(ethylcyclopentadienyl)ruthenium]", "note": "[C₄H₁₀O₃Si]H* + Ru(EtCp)₂ → [C₄H₁₀O₃Si]Ru(EtCp)* + EtCpH, where the inhibitor's group is in square brackets.", "r²SCAN+rVV10": 2.16, "rev-vdW-DF2": 2.28, "optB88-vdW": 1.81, "HSE06-D3(BJ)": 2.52, "ωB97M-V": 2.31}, {"member": "Ru(tmm)(CO)₃ [tricarbonyl(trimethylenemethane)ruthenium]", "note": "[C₄H₁₁O₃Si]* + Ru(tmm)(CO)₃ → [C₄H₁₁O₃Si]Ru(tmm)(CO)₂* + CO, where the inhibitor's group is in square brackets.", "r²SCAN+rVV10": 1.55, "rev-vdW-DF2": 1.69, "optB88-vdW": 1.24, "HSE06-D3(BJ)": 1.73, "ωB97M-V": 1.41}, {"member": "RuO₄ [ruthenium tetroxide]", "note": "[C₄H₁₀O₃Si]H* + RuO₄ → [C₄H₁₀O₃Si]ORuO₂(OH)*, where the inhibitor's group is in square brackets.", "r²SCAN+rVV10": 0.43, "rev-vdW-DF2": 0.52, "optB88-vdW": 0.41, "HSE06-D3(BJ)": 0.41}]}, {"quantity": "the whole precursor's adsorption energy on the layer with one molecule missing, in eV", "methods_and_checks": ["Plane-wave PAW DFT on slabs in the DFT code. Learned potentials proposed the structures, r²SCAN+rVV10 converged them, and any other method is a single point on those. Energies have no zero-point terms. Each member has the fastest of its searched reactions, by transition-state theory at 250 °C and 10 Pa, so the sort can change along the series. A product can fall back until its by-product leaves, or until a further step uses it up, which is assumed to take a second. An H atom that splits off an arriving molecule on a metal is assumed not to return. The layer is one packing in a small periodic cell, on an ideal slab, and a missing molecule repeats in every cell. A real layer has a range of gaps, and boundaries and dirt, and can spread aside to make room. A co-reactant can also change it, as by hydrolysing a silane's remaining ligands. So these numbers don't say whether a real film grows. No barrier in a layer has been checked against a measurement. Forty cases on layers were searched again, from another seed and with twice the effort. In r²SCAN+rVV10, 76 bound states moved by 0.06 eV on average (5% of the binding), and three were lower by 0.2 to 0.9 eV. 126 reactions' tops moved by 0.15 eV (13% of their mean distance from the gas's level): 12 were lower by 0.2 to 1.3 eV, and 14 higher by 0.2 to 1.0. So the fastest rate at 250 °C moved over a hundredfold on 17 of 75 faces. Both searches share their potentials and their rules for sites, and can miss the same path. These are calculated steps on ideal slabs, and no forecast of whether or where a film grows, even where the methods agree. A rule that we built on such steps called 22 of 50 published cases of selective deposition rightly (44%), where always saying “no selectivity” gets 25."], "members": [{"member": "Hf(NMe₂)₄ [tetrakis(dimethylamido)hafnium]", "r²SCAN+rVV10": -1.27, "rev-vdW-DF2": -1.2, "optB88-vdW": -1.67, "HSE06-D3(BJ)": -1.27, "ωB97M-V": -1.36}, {"member": "HfCl₄ [hafnium tetrachloride]", "r²SCAN+rVV10": -1.75, "rev-vdW-DF2": -1.47, "optB88-vdW": -1.74, "HSE06-D3(BJ)": -1.89, "ωB97M-V": -1.95}, {"member": "HfCp(NMe₂)₃ [(cyclopentadienyl)tris(dimethylamido)hafnium]", "r²SCAN+rVV10": -1.13, "rev-vdW-DF2": -1.12, "optB88-vdW": -1.55, "HSE06-D3(BJ)": -1.16, "ωB97M-V": -1.23}, {"member": "Mo(CO)₆ [hexacarbonylmolybdenum]", "r²SCAN+rVV10": -0.82, "rev-vdW-DF2": -0.74, "optB88-vdW": -1.11, "HSE06-D3(BJ)": -0.87, "ωB97M-V": -0.88}, {"member": "MoO₂Cl₂ [dichlorodioxomolybdenum]", "r²SCAN+rVV10": -1.3, "rev-vdW-DF2": -1.09, "optB88-vdW": -1.35, "HSE06-D3(BJ)": -1.38, "ωB97M-V": -1.4}, {"member": "Ru(EtCp)₂ [bis(ethylcyclopentadienyl)ruthenium]", "r²SCAN+rVV10": -1.25, "rev-vdW-DF2": -1.2, "optB88-vdW": -1.63, "HSE06-D3(BJ)": -1.29, "ωB97M-V": -1.42}, {"member": "Ru(tmm)(CO)₃ [tricarbonyl(trimethylenemethane)ruthenium]", "r²SCAN+rVV10": -0.73, "rev-vdW-DF2": -0.64, "optB88-vdW": -0.95, "HSE06-D3(BJ)": -0.7, "ωB97M-V": -0.8}, {"member": "RuO₄ [ruthenium tetroxide]", "r²SCAN+rVV10": -0.84, "rev-vdW-DF2": -0.75, "optB88-vdW": -0.95, "HSE06-D3(BJ)": -0.81}], "agreement": {"margin": 0.1, "all methods": {"on_each_member's_sign": {"agree": 8, "disagree": 0}, "on_each_pair's_order": {"agree": 18, "disagree": 2, "too_close_to_tell": 8}}, "rev-vdW-DF2 against r²SCAN+rVV10": {"on_each_member's_sign": {"agree": 8, "disagree": 0}, "on_each_pair's_order": {"agree": 20, "disagree": 0, "too_close_to_tell": 8}, "mean_difference": 0.11, "mean_absolute_difference_as_percent_of_the_mean_size": 9.7, "mean_absolute_difference_in_changes_between_members_as_percent_of_their_mean_size": 25.2}, "optB88-vdW against r²SCAN+rVV10": {"on_each_member's_sign": {"agree": 8, "disagree": 0}, "on_each_pair's_order": {"agree": 19, "disagree": 1, "too_close_to_tell": 8}, "mean_difference": -0.233, "mean_absolute_difference_as_percent_of_the_mean_size": 20.7, "mean_absolute_difference_in_changes_between_members_as_percent_of_their_mean_size": 51.5}, "HSE06-D3(BJ) against r²SCAN+rVV10": {"on_each_member's_sign": {"agree": 8, "disagree": 0}, "on_each_pair's_order": {"agree": 23, "disagree": 0, "too_close_to_tell": 5}, "mean_difference": -0.035, "mean_absolute_difference_as_percent_of_the_mean_size": 4.4, "mean_absolute_difference_in_changes_between_members_as_percent_of_their_mean_size": 17.4}, "ωB97M-V against r²SCAN+rVV10": {"on_each_member's_sign": {"agree": 7, "disagree": 0}, "on_each_pair's_order": {"agree": 17, "disagree": 0, "too_close_to_tell": 4}, "mean_difference": -0.113, "mean_absolute_difference_as_percent_of_the_mean_size": 9.6, "mean_absolute_difference_in_changes_between_members_as_percent_of_their_mean_size": 15.1}}}, {"quantity": "the energy of the fastest reaction's top on the layer with one molecule missing, from the reactants, in eV", "methods_and_checks": ["Plane-wave PAW DFT on slabs in the DFT code. Learned potentials proposed the structures, r²SCAN+rVV10 converged them, and any other method is a single point on those. Energies have no zero-point terms. Each member has the fastest of its searched reactions, by transition-state theory at 250 °C and 10 Pa, so the sort can change along the series. A product can fall back until its by-product leaves, or until a further step uses it up, which is assumed to take a second. An H atom that splits off an arriving molecule on a metal is assumed not to return. The layer is one packing in a small periodic cell, on an ideal slab, and a missing molecule repeats in every cell. A real layer has a range of gaps, and boundaries and dirt, and can spread aside to make room. A co-reactant can also change it, as by hydrolysing a silane's remaining ligands. So these numbers don't say whether a real film grows. No barrier in a layer has been checked against a measurement. Forty cases on layers were searched again, from another seed and with twice the effort. In r²SCAN+rVV10, 76 bound states moved by 0.06 eV on average (5% of the binding), and three were lower by 0.2 to 0.9 eV. 126 reactions' tops moved by 0.15 eV (13% of their mean distance from the gas's level): 12 were lower by 0.2 to 1.3 eV, and 14 higher by 0.2 to 1.0. So the fastest rate at 250 °C moved over a hundredfold on 17 of 75 faces. Both searches share their potentials and their rules for sites, and can miss the same path. These are calculated steps on ideal slabs, and no forecast of whether or where a film grows, even where the methods agree. A rule that we built on such steps called 22 of 50 published cases of selective deposition rightly (44%), where always saying “no selectivity” gets 25."], "members": [{"member": "Hf(NMe₂)₄ [tetrakis(dimethylamido)hafnium]", "note": "[C₄H₁₀O₃Si]H* + Hf(NMe₂)₄ → [C₄H₁₀O₃Si]Hf(NMe₂)₃* + HNMe₂, where the inhibitor's group is in square brackets.", "r²SCAN+rVV10": -1.17, "rev-vdW-DF2": -1.02, "optB88-vdW": -1.49, "HSE06-D3(BJ)": -1.11, "ωB97M-V": -1.24}, {"member": "HfCl₄ [hafnium tetrachloride]", "note": "[C₄H₁₀O₃Si]H* + HfCl₄ → [C₄H₁₀O₃Si]HfCl₃* + HCl, where the inhibitor's group is in square brackets. It rises to its products."}, {"member": "HfCp(NMe₂)₃ [(cyclopentadienyl)tris(dimethylamido)hafnium]", "note": "[C₄H₁₀O₃Si]H* + HfCp(NMe₂)₃ → [C₄H₁₀O₃Si]Hf(C₅H₅)(NMe₂)₂* + HNMe₂, where the inhibitor's group is in square brackets.", "r²SCAN+rVV10": -1.11, "rev-vdW-DF2": -0.97, "optB88-vdW": -1.4, "HSE06-D3(BJ)": -1.05, "ωB97M-V": -1.16}, {"member": "Mo(CO)₆ [hexacarbonylmolybdenum]", "note": "[C₄H₁₁O₃Si]* + Mo(CO)₆ → [C₄H₁₁O₃Si]Mo(CO)₅* + CO, where the inhibitor's group is in square brackets.", "r²SCAN+rVV10": 0.57, "rev-vdW-DF2": 0.72, "optB88-vdW": 0.3, "HSE06-D3(BJ)": 0.66, "ωB97M-V": 0.52}, {"member": "MoO₂Cl₂ [dichlorodioxomolybdenum]", "note": "N–H* + MoO₂Cl₂ → N–MoO₂Cl* + HCl.", "r²SCAN+rVV10": -0.99, "rev-vdW-DF2": -0.79, "optB88-vdW": -1.02, "HSE06-D3(BJ)": -1.07, "ωB97M-V": -0.95}, {"member": "Ru(EtCp)₂ [bis(ethylcyclopentadienyl)ruthenium]", "note": "[C₄H₁₀O₃Si]H* + Ru(EtCp)₂ → [C₄H₁₀O₃Si]Ru(EtCp)* + EtCpH, where the inhibitor's group is in square brackets.", "r²SCAN+rVV10": 1.03, "rev-vdW-DF2": 1.05, "optB88-vdW": 0.58, "HSE06-D3(BJ)": 1.29, "ωB97M-V": 1.22}, {"member": "Ru(tmm)(CO)₃ [tricarbonyl(trimethylenemethane)ruthenium]", "note": "[C₄H₁₁O₃Si]* + Ru(tmm)(CO)₃ → [C₄H₁₁O₃Si]Ru(tmm)(CO)₂* + CO, where the inhibitor's group is in square brackets.", "r²SCAN+rVV10": 1.15, "rev-vdW-DF2": 1.23, "optB88-vdW": 0.85, "HSE06-D3(BJ)": 1.25, "ωB97M-V": 0.99}, {"member": "RuO₄ [ruthenium tetroxide]", "note": "[C₄H₁₀O₃Si]H* + RuO₄ → [C₄H₁₀O₃Si]ORuO₂(OH)*, where the inhibitor's group is in square brackets.", "r²SCAN+rVV10": 0.5, "rev-vdW-DF2": 0.52, "optB88-vdW": 0.42, "HSE06-D3(BJ)": 0.45}]}]}